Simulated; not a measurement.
{"formula": "Ba3SrIrO6", "space_group": "R-3c", "property": "magnetic ground state among collinear orders", "method": {"name": "r²SCAN", "program": "The DFT code, and the DFT code for spin–orbit coupling, in r²SCAN's locally collinear form", "known_error": "On insulators without a U in our tests, it told rightly whether a magnet has a net moment or is an antiferromagnet in 124 of 135, missed measured ordered moments by 0.4 μB on average, and gave an order to 9 of 22 that really have none. Its competing phases and elements may have used one too. Put on one zero, their energies agreed within 0.13 meV per atom in nine of ten, but about one magnetic run in fifty ended in another state."}, "notes": ["The moments are spins alone, and a site's is that within a sphere whose radius is about 0.4 of its atom's shortest bond. That holds only a third to three quarters of a 4d or 5d ion's spin.", "The values with spin–orbit coupling rest on a further run, with no atom moved and the spins started along c. All the others leave it out.", "The ground state's two gaps alone don't show whether spin–orbit coupling has inverted the bands.", "The magnetic orders were compared without spin–orbit coupling, which is strong on Ir, and can change which is lowest."], "caution": "Some of these results are doubtful; see the notes after them.", "structure": {"cell": {"a": 10.271, "c": 12.127}, "sites": [["Ba", "18e", 0.3638, 0, 0.25], ["Sr", "6a", 0, 0, 0.25], ["Ir", "6b", 0, 0, 0], ["O", "36f", 0.0198, 0.1721, 0.4]], "relaxed_in": "r²SCAN", "starting_structure": "a guess, made by putting other elements into another crystal's structure, and relaxing or resizing it with learned potentials"}, "values": {"magnetic_order": "ferromagnetic", "kind_of_order_is_decided_in_this_method": false, "net_moment_μB_per_formula_unit": 1.0, "magnetisation_T": 0.063, "site_moments_μB": {"Ir": 0.47, "O": [0.07, 0.01]}, "with_spin_orbit": {"sizes_of_spin_moments_μB": {"Ir": 0.12}, "net_spin_moment_μB_per_formula_unit": 0.22}, "without_it_on_the_same_k_points": {"sizes_of_spin_moments_μB": {"Ir": 0.48}, "net_spin_moment_μB_per_formula_unit": 1.0}, "list_of_orders_from_another_structure_or_filling": [{"order": "spins opposed in all of the Ir–Ir pairs at 6.06 Å and none at 6.26 Å", "energy_meV_per_magnetic_atom": -0.2}, {"order": "parallel spins", "energy_meV_per_magnetic_atom": 0}, {"order": "spins opposed in none of the Ir–Ir pairs at 6.06 Å and half at 6.26 Å", "energy_meV_per_magnetic_atom": 0.7}, {"order": "spins opposed in all of the Ir–Ir pairs at 6.06 Å and half at 6.26 Å", "energy_meV_per_magnetic_atom": 2.3}]}, "ground_state": {"method": "r²SCAN", "program": "The DFT code, and the DFT code for spin–orbit coupling, in r²SCAN's locally collinear form", "energy_above_hull_meV_per_atom": 0}, "notes_on_the_results": {"notes": ["By their coarse meshes of k-points, the list's energies can be several meV off.", "The runs in the list of orders had another structure, spin state or filling of the orbitals than the ground state, so their energies don't measure the coupling of its spins.", "The magnetic order is undecided, since the lowest states are too close to rank with confidence. One of them has opposed spins and no net moment, and the values are for another.", "No state is clearly lower than this one, of those found from 15 collinear starts. The list's distances and energies, per Ir, are from rougher runs with fewer k-points, on one structure close to the final one. With the two compared states relaxed and with the full k-points, the best other state lies 0.2 meV per Ir lower. That is so slight that parallel spins are shown by convention. The list leaves out further states, from +2.7 up.", "Parallel spins gain 56 meV per Ir on leaving the crystal's symmetry, under which the electrons share a degenerate level's orbitals equally. That comes from filling some of those orbitals rather than others, together with the distortion, and mostly from the filling if the atoms hardly move.", "A distortion to a lower symmetry strains the crystal by up to 0.7% and shifts atoms by up to 0.04 Å, which is averaged out in the structure that is given. Before that averaging, Ir has 6 O (2 at 2.04, 2 at 2.05 and 2 at 2.11 Å).", "Without a U, the gap in r²SCAN of a compound with moments on an open d shell can be several times too narrow.", "The two runs' gaps are 0.33 eV with the coupling and 0.19 eV without it. The gap with the coupling is given as it stands, so its difference from the ground state's own gap includes the change of PAW data. With the coupling, single spins ended up to 70° from their starting order and axis, so its changes include that.", "With spin–orbit coupling, Ir's spin density can point many ways within each atom, and r²SCAN has no unique form for that. The run with it takes the locally collinear form, which follows the spin's direction at each point. The gap and Ir's spin can depend strongly on that choice, and on the code. The projected form, which is the DFT code's default and takes only the spin along one axis, tends to give narrower gaps, and the multicollinear form wider ones. None is known to be the most accurate.", "The integral of the spin density's size, whatever its direction, is 1.06 μB per formula unit with the coupling and 1.10 without it."]}}